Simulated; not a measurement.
{"material": "F-43m GaAs(110) on R-3m KDyS₂(10-14)", "family": "junctions of semiconductors and insulators", "design": {"substrate": "KDyS2", "film": "GaAs", "fit": 1}, "method": "One abrupt interface between two stoichiometric slabs in vacuum, at 0 K, with the film strained to the substrate. Indices are on the axes of each space group's standard setting. Each crystal was relaxed beforehand in r²SCAN+rVV10 in VASP. The learned potential PET-MAD ranked its faces and endings, and with D3 chose the arrangement, and but for magnetic metals and some other magnets set the film's thinning and inner displacements and each slab's far face, which DFT holds as they are. r²SCAN+rVV10 in our DFT code (PAW, 480 eV, dipole correction) relaxed up to 6 Å on each side of the interface, and the same atoms of each slab alone, for up to three pairs of endings. The values are those of the pair with the highest work of separation less the cost of its two cuts, which is the potential's less what the bare slabs gain in DFT. Band edges are those of the unstrained bulk crystals in HSE06, plus any spin–orbit shift from r²SCAN in VASP, lined up by the atoms' potentials in each slab's middle, and followed to the interface along any field there.", "check_against_measurements": {"summary": "The valence offsets were compared with published measurements on 103 pairs, whatever face was measured, and the conduction offsets on 40, many of them derived from measured gaps. They were 0.91 and 0.93 eV off (root mean square). Half of the valence offsets were within 0.38 eV, but 19 missed by over 1 eV, and the worst by 3.9 eV. Sorted afterwards, those with a face that is said to be made neutral by a partly filled plane, or with a warning of a field, did no better than predicting no change, and those with a gap of over 6 eV were about 1.2 eV off. The work and the dipole are unchecked. About a fifth of the library was added after this comparison: most of its magnets, ordered alloys and semimetals, every crystal of over 24 atoms, and those with Pr, Nd or a noble gas.", "properties": {"valence offset": {"bar": "missed, with a mean error in a change of 0.92 eV, against a bar of 0.35 and 1.76 for predicting no change", "least_change_taken_as_resolved": "0.95 eV"}, "conduction offset": {"bar": "missed, with a mean error in a change of 0.70 eV, against a bar of 0.35 and 1.42 for predicting no change", "least_change_taken_as_resolved": "0.95 eV"}}}, "known_limit": "Where our DFT code holds a lanthanide's 4f shell in the core, it uses pslibrary's PAW files with an added f projector. That projector was set by agreement with VASP, so a repeat in VASP isn't wholly independent. Our DFT code often warns that a k-mesh, which is shifted off Γ, lacks the crystal's symmetry. For 107 bulk crystals with that warning, the HSE06 gaps were within 0.1 eV of VASP's. Its effect on the slabs is untested.", "warnings": ["The 4f electrons of Dy are held in the core, as for a trivalent atom, by pslibrary's PAW files with an added f projector that was set by agreement with VASP.", "Nothing tests how far the two crystals would react in time, or whether this interface could be grown. Other faces, endings or oxygen contents can give very different values."], "substrate": {"formula": "KDyS2", "space_group": "R-3m", "lattice_lengths_A": [4.018, 4.018, 21.822], "face": "(10-14)", "cells_in_the_ending": 1, "outer_planes_before_relaxing": "KDyS, S at 0.4 Å, KDyS at 3.1 Å", "on_the_relaxed_bare_face": "each element's outermost atom lies at a depth of 0.0 Å for K, 0.0 Å for S and 0.4 Å for Dy", "hse06_gap_eV": 3.16, "r2scan_rvv10_gap_without_spin_orbit_coupling_eV": 2.63, "spin_orbit_coupling_included": true, "bare_ionisation_energy_eV": 5.37, "bare_electron_affinity_eV": 2.21}, "film": {"formula": "GaAs", "space_group": "F-43m", "lattice_lengths_A": [5.65, 5.65, 5.65], "face": "(110)", "cells_in_the_ending": 1, "outer_planes_before_relaxing": "GaAs, GaAs at 2.0 Å", "on_the_relaxed_bare_face": "each element's outermost atom lies at a depth of 0.0 Å for As and 0.7 Å for Ga", "note": "The lattice lengths are the unstrained crystal's, and the bare levels the strained film's.", "hse06_gap_eV": 1.31, "r2scan_rvv10_gap_without_spin_orbit_coupling_eV": 1.02, "spin_orbit_coupling_included": true, "bare_ionisation_energy_eV": 5.2, "bare_electron_affinity_eV": 3.89}, "fit": "3 cells of GaAs(110) on 2 of KDyS₂(10-14), with [1-10] along [1-210], in 69.3 Å² and 128 atoms; the film is strained by +1.8% and +0.6% in the plane and −0.6% along its normal", "values": {"valence_offset_eV": 1.51, "conduction_offset_eV": -0.34, "work_of_separation_J_per_m2": 0.54, "shortest_distance_across_A": 2.43, "interface_dipole_eV": 1.34, "alignment": "straddling (type I), with the lower conduction edge in GaAs and the higher valence edge in GaAs"}, "standard_errors": {}, "definitions": {"valence_offset_eV": "The film's valence edge less the substrate's.", "conduction_offset_eV": "The film's conduction edge less the substrate's.", "work_of_separation_J_per_m2": "The energy to part the interface into two relaxed slabs, with the film still strained.", "shortest_distance_across_A": "The shortest distance between an atom of the substrate and one of the film.", "interface_dipole_eV": "How far joining raises the film's levels against the substrate's, from where a common vacuum level puts them."}, "search": ["the learned potential PET-MAD, with D3's dispersion, relaxed 32 placings, and has a work of separation of 0.51 J/m² for this one", "KDyS₂ ends, before relaxing and in one cell of its face, in KDyS, S at 0.4 Å, KDyS at 3.1 Å", "GaAs ends, before relaxing and in one cell of its face, in GaAs, GaAs at 2.0 Å", "the potential has no spin, and was given Y in place of Dy"], "other_endings": [], "bonding": "shortest distance across 2.43 Å (Ga–S, the film's atom first); contacts within 1.17 times their covalent radii and 0.7 Å of both atoms' shortest: Ga–S 2.9 per nm² at 2.43–2.50 Å, As–Dy 2.9 per nm² at 2.93–2.96 Å, As–K 2.9 per nm² at 3.01–3.47 Å", "structure": {"cell_A": [[4.018, 0.0, 0.0], [0.0, 17.256, 0.0], [0.0, 0.0, 56.0]], "symbols": "S K Dy S S K Dy S S K Dy S S K Dy S S K Dy S S K Dy S S K Dy S S K Dy S S K Dy S S K Dy S S K Dy S S K Dy S S K Dy S S K Dy S Ga As Ga As Ga As Ga As Ga As Ga As Ga As Ga As Ga As Ga As Ga As Ga As Ga As Ga As Ga As Ga As Ga As Ga As Ga As Ga As Ga As Ga As Ga As Ga As Ga As Ga As Ga As Ga As Ga As Ga As Ga As Ga As Ga As Ga As Ga As Ga As", "substrate_atoms": 56, "positions_from_the_learned_potential_A": [[2.01, 8.45, 6.64], [0.01, 5.97, 6.64], [4.02, 1.56, 7.02], [2.01, 3.48, 6.99], [0.0, 1.69, 9.67], [2.01, 7.85, 9.74], [2.01, 3.6, 9.74], [4.02, 5.45, 9.92], [2.01, 3.58, 12.52], [0.0, 1.14, 12.7], [0.0, 5.46, 12.7], [2.01, 7.33, 12.88], [0.0, 5.45, 15.45], [2.01, 3.01, 15.63], [2.01, 7.33, 15.63], [0.0, 0.57, 15.81], [2.01, 7.33, 18.38], [0.0, 4.88, 18.57], [0.0, 0.57, 18.57], [2.01, 2.44, 18.75], [0.0, 0.56, 21.34], [2.01, 6.84, 21.58], [2.01, 2.46, 21.54], [0.0, 4.35, 21.72], [2.02, 2.48, 24.3], [0.13, 17.12, 24.35], [0.01, 4.34, 24.47], [2.0, 6.31, 24.74], [2.01, 17.08, 6.64], [0.01, 14.6, 6.64], [4.02, 10.19, 7.02], [2.01, 12.11, 6.99], [0.0, 10.31, 9.67], [2.01, 16.48, 9.74], [2.01, 12.23, 9.74], [4.02, 14.08, 9.92], [2.01, 12.21, 12.52], [0.0, 9.77, 12.7], [-0.0, 14.08, 12.7], [2.01, 15.96, 12.88], [-0.0, 14.08, 15.45], [2.01, 11.64, 15.63], [2.01, 15.96, 15.63], [-0.0, 9.2, 15.81], [2.01, 15.95, 18.38], [-0.0, 13.51, 18.57], [-0.0, 9.2, 18.57], [2.01, 11.07, 18.75], [4.02, 9.18, 21.28], [2.01, 15.32, 21.51], [2.01, 11.02, 21.47], [4.01, 12.96, 21.77], [2.0, 10.76, 24.09], [4.01, 8.68, 25.02], [4.01, 12.52, 24.51], [1.99, 14.22, 25.31], [3.99, 15.15, 48.69], [1.98, 13.95, 49.36], [1.99, 12.69, 47.24], [4.0, 17.01, 47.14], [4.0, 15.54, 45.16], [1.99, 14.1, 45.19], [1.98, 12.68, 43.19], [3.99, 17.0, 43.19], [3.99, 15.55, 41.2], [1.98, 14.12, 41.2], [1.98, 12.68, 39.22], [3.99, 17.0, 39.22], [3.99, 15.55, 37.23], [1.98, 14.12, 37.23], [1.98, 12.68, 35.25], [3.99, 17.0, 35.25], [3.99, 15.55, 33.26], [1.98, 14.12, 33.26], [1.98, 12.64, 31.25], [3.99, 16.99, 31.34], [3.98, 15.57, 29.35], [1.98, 14.19, 29.35], [1.99, 12.83, 27.33], [3.95, 16.98, 27.35], [3.99, 3.64, 48.69], [1.98, 2.45, 49.36], [1.99, 1.18, 47.24], [4.0, 5.51, 47.14], [4.0, 4.03, 45.16], [1.99, 2.59, 45.19], [1.98, 1.17, 43.19], [3.99, 5.49, 43.19], [3.99, 4.05, 41.2], [1.98, 2.62, 41.2], [1.98, 1.17, 39.22], [3.99, 5.49, 39.22], [3.99, 4.05, 37.23], [1.98, 2.62, 37.23], [1.98, 1.17, 35.25], [3.99, 5.49, 35.25], [3.99, 4.05, 33.26], [1.98, 2.62, 33.26], [1.99, 1.11, 31.38], [3.99, 5.58, 31.32], [3.99, 4.02, 29.49], [1.98, 2.65, 29.52], [1.95, 0.92, 27.91], [4.01, 5.02, 27.33], [3.99, 9.4, 48.69], [1.98, 8.2, 49.36], [1.99, 6.94, 47.24], [4.0, 11.26, 47.14], [4.0, 9.79, 45.16], [1.99, 8.35, 45.19], [1.98, 6.92, 43.19], [3.99, 11.24, 43.19], [3.99, 9.8, 41.2], [1.98, 8.37, 41.2], [1.98, 6.92, 39.22], [3.99, 11.24, 39.22], [3.99, 9.8, 37.23], [1.98, 8.37, 37.23], [1.98, 6.92, 35.25], [3.99, 11.24, 35.25], [3.99, 9.8, 33.26], [1.98, 8.37, 33.26], [1.98, 7.02, 31.16], [3.99, 11.17, 31.2], [4.0, 9.81, 29.08], [1.99, 8.31, 28.97], [2.0, 6.36, 27.23], [4.0, 11.38, 27.17]], "relaxed_positions_A": [[2.01, 8.45, 6.64], [0.01, 5.97, 6.64], [4.02, 1.56, 7.02], [2.01, 3.48, 6.99], [0.0, 1.69, 9.67], [2.01, 7.85, 9.74], [2.01, 3.6, 9.74], [4.02, 5.45, 9.92], [2.01, 3.58, 12.52], [0.0, 1.14, 12.7], [0.0, 5.46, 12.7], [2.01, 7.33, 12.88], [0.0, 5.45, 15.45], [2.01, 3.01, 15.63], [2.01, 7.33, 15.63], [0.0, 0.57, 15.81], [2.01, 7.33, 18.38], [0.0, 4.88, 18.57], [0.0, 0.57, 18.57], [2.01, 2.44, 18.75], [0.0, 0.56, 21.34], [2.01, 6.85, 21.59], [2.01, 2.46, 21.53], [0.0, 4.34, 21.73], [2.02, 2.48, 24.31], [0.11, 17.12, 24.35], [0.01, 4.33, 24.46], [2.01, 6.3, 24.73], [2.01, 17.08, 6.64], [0.01, 14.6, 6.64], [4.02, 10.19, 7.02], [2.01, 12.11, 6.99], [0.0, 10.31, 9.67], [2.01, 16.48, 9.74], [2.01, 12.23, 9.74], [4.02, 14.08, 9.92], [2.01, 12.21, 12.52], [0.0, 9.77, 12.7], [0.0, 14.08, 12.7], [2.01, 15.96, 12.88], [0.0, 14.08, 15.45], [2.01, 11.64, 15.63], [2.01, 15.96, 15.63], [0.0, 9.2, 15.81], [2.01, 15.95, 18.38], [0.0, 13.51, 18.57], [0.0, 9.2, 18.57], [2.01, 11.07, 18.75], [4.02, 9.18, 21.27], [2.01, 15.32, 21.49], [2.01, 11.01, 21.46], [4.02, 12.95, 21.77], [2.0, 10.76, 24.08], [4.01, 8.68, 25.01], [4.01, 12.52, 24.48], [2.0, 14.21, 25.32], [3.99, 15.15, 48.7], [1.98, 13.96, 49.37], [1.99, 12.69, 47.24], [4.0, 17.01, 47.15], [3.99, 15.54, 45.16], [1.98, 14.1, 45.19], [1.98, 12.68, 43.19], [3.99, 17.0, 43.19], [3.99, 15.55, 41.21], [1.98, 14.12, 41.21], [1.98, 12.68, 39.22], [3.99, 17.0, 39.22], [3.99, 15.55, 37.24], [1.98, 14.12, 37.24], [1.98, 12.68, 35.25], [3.99, 17.0, 35.25], [3.99, 15.55, 33.27], [1.98, 14.12, 33.27], [1.98, 12.64, 31.26], [3.99, 16.99, 31.34], [3.99, 15.57, 29.35], [1.98, 14.18, 29.34], [1.99, 12.82, 27.32], [3.96, 16.97, 27.35], [3.99, 3.65, 48.7], [1.98, 2.45, 49.37], [1.99, 1.19, 47.24], [4.0, 5.51, 47.15], [3.99, 4.04, 45.16], [1.98, 2.6, 45.19], [1.98, 1.17, 43.19], [3.99, 5.5, 43.19], [3.99, 4.05, 41.21], [1.98, 2.62, 41.21], [1.98, 1.17, 39.22], [3.99, 5.5, 39.22], [3.99, 4.05, 37.24], [1.98, 2.62, 37.24], [1.98, 1.17, 35.25], [3.99, 5.5, 35.25], [3.99, 4.05, 33.27], [1.98, 2.62, 33.27], [1.98, 1.11, 31.38], [3.99, 5.59, 31.33], [3.99, 4.02, 29.49], [1.98, 2.66, 29.51], [1.95, 0.91, 27.91], [4.0, 5.02, 27.34], [3.99, 9.4, 48.7], [1.98, 8.2, 49.37], [1.99, 6.94, 47.24], [4.0, 11.26, 47.15], [3.99, 9.79, 45.16], [1.98, 8.35, 45.19], [1.98, 6.93, 43.19], [3.99, 11.25, 43.19], [3.99, 9.8, 41.21], [1.98, 8.37, 41.21], [1.98, 6.93, 39.22], [3.99, 11.25, 39.22], [3.99, 9.8, 37.24], [1.98, 8.37, 37.24], [1.98, 6.93, 35.25], [3.99, 11.25, 35.25], [3.99, 9.8, 33.27], [1.98, 8.37, 33.27], [1.98, 7.02, 31.17], [3.99, 11.18, 31.21], [4.0, 9.82, 29.08], [1.99, 8.32, 28.97], [2.0, 6.36, 27.23], [4.0, 11.39, 27.18]], "largest_force_eV_per_A": 0.02}, "run_times": ["structure search with the learned potential PET-MAD and D3 (128 atoms): 268 s on 16 vCPUs (AMD EPYC).", "r²SCAN+rVV10 potentials and edges of a bulk crystal in our DFT code, 2 runs (2 to 4 atoms): 7 to 9 s each on 16 vCPUs (AMD EPYC, Intel Xeon).", "HSE06 band edges of a bulk crystal in our DFT code (4 atoms): 57 s on 16 vCPUs (AMD EPYC).", "HSE06 band edges of a bulk crystal in our DFT code (2 atoms): 11 s on 16 vCPUs (Intel Xeon).", "r²SCAN+rVV10 relaxation of a slab in our DFT code, 3 runs (56 to 128 atoms): 53 to 537 s each on 16 vCPUs (Intel Xeon).", "r²SCAN+rVV10 single point of a slab in our DFT code, 3 runs (56 to 128 atoms): 40 to 464 s each on 16 vCPUs (Intel Xeon)."]}